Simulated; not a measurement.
{"formula": "Sr4Pd5As5", "space_group": "Cmcm", "property": "orbital make-up of the electronic states", "method": {"name": "r²SCAN, with Löwdin's projections of the states", "program": "our DFT code", "known_error": "In our tests on 61 crystals, our DFT code and VASP agreed within 0.05 eV on a centre and 1 point on a share nine times in ten, but another choice of orbitals often changes a share by 10 to 60% of itself, and typically moves a centre by 0.1 eV, or by 0.3 for an early metal's d and 0.7 for a metal's p."}, "notes": ["Our DFT code projects the states on free atoms' orbitals, made orthogonal by Löwdin's method, and our own script averages over energy, so counts and shares are approximate.", "A shell's centre is the mean energy of the middle 80% of its filled states, over all its element's atoms, and its marks are the means around their 10% and 90% points. Its count includes its share of the bonds, so a formally empty shell has one too.", "Energies are from the Fermi level, and states are counted down to −12 eV, or −17 for As 4s and As 4p. A shell may have gaps between its marks, so its centre is a mean and needn't be a level. Weight in a distant band can pull a mark far out, and the centre too.", "Densities of states are of both spins, and are converged to about 5%, except beside narrow peaks and in dips. Those at the Fermi level are averaged over about 0.1 eV, so beside a steep edge they take in its tail.", "The rest of the states lies in shells that aren't named, such as most elements' outer s, or in no orbital, as between the atoms. Most metals' empty p shells aren't projected on, so their neighbours' counts and shares take in part of that weight.", "The empty d shell of Sr is projected on for the shares, and not for the counts.", "The d shell of Sr is wide enough to take in part of the neighbours' states, so its weight at the Fermi level can be too high."], "values": {"filled_shells": {"Pd 4d": {"electrons_per_atom": 9.4, "centre_eV": -2.97, "lower_mark_eV": -4.6, "upper_mark_eV": -1.4}, "As 4s": {"electrons_per_atom": 1.7, "centre_eV": -11.16, "lower_mark_eV": -12.4, "upper_mark_eV": -6.3}, "As 4p": {"electrons_per_atom": 4.0, "centre_eV": -3.07, "lower_mark_eV": -5.3, "upper_mark_eV": -0.6}}, "states_at_the_fermi_level_per_eV_per_atom": 0.35, "mean_states_per_eV_per_atom_in_ranges_from_the_fermi_level": {"−1.5 to 0 eV": 0.58, "−0.3 to 0 eV": 0.37, "0 to 0.3 eV": 0.29, "0 to 1.5 eV": 0.26}, "shares_at_the_fermi_level_percent": {"As 4p": 46, "Pd 4d": 28, "Sr 4d": 19, "As 4s": 2, "the rest": 5}, "states_at_the_fermi_level_per_eV_per_atom_of_its_element": {"Sr 4d": 0.23, "Pd 4d": 0.27, "As 4s": 0.015, "As 4p": 0.45}}, "structure": {"cell": {"a": 4.339, "b": 32.673, "c": 8.737}, "sites": [["Sr", "8f", 0, 0.1935, -0.0018], ["Sr", "8f", 0, 0.4216, 0.0016], ["Pd", "4a", 0, 0, 0], ["Pd", "4c", 0, 0.1195, 0.25], ["Pd", "4c", 0, 0.2677, 0.25], ["Pd", "4c", 0, 0.5, 0.25], ["Pd", "4c", 0, 0.8809, 0.25], ["As", "4c", 0, 0.0438, 0.25], ["As", "4c", 0, 0.3445, 0.25], ["As", "4c", 0, 0.654, 0.25], ["As", "4c", 0, 0.7314, 0.25], ["As", "4c", 0, 0.9566, 0.25]], "relaxed_in": "r²SCAN", "starting_structure": "a guess, made by putting other elements into another crystal's structure, and relaxing or resizing it with learned potentials"}, "ground_state": {"method": "r²SCAN", "program": "our DFT code", "energy_above_hull_meV_per_atom": 0, "magnetic_order": "none"}, "notes_on_the_results": {"notes": ["Within 1.5 eV of the Fermi level the density of states, per eV and atom and averaged over about 0.1 eV, is highest (0.73) at −0.55 eV. Within 1.5 eV of the Fermi level it is lowest (0.14) at +0.80 eV."]}, "run_times": {"this_property": ["Our DFT code, r²SCAN single point with density of states, 2 runs (28 atoms, 256 k-points, 1,800-point k-mesh for the density of states): 3.5 to 11 min each on 16 vCPUs.", "Of these, the runs added for the analysis of the shells (methods run: r²SCAN) used 2.9 vCPU-hours.", "Of these, the runs added for the analysis of the Fermi level (methods run: r²SCAN) used 56 vCPU-minutes.", "A calculation may also rest on runs that weren't added for it."]}}